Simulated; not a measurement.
{"series": "The (0001) films of TaN (WC type) with both faces ending in Ta, with H on the upper face", "what_changes": "the thickness", "about": "These values are gathered from the members' own records, and the series may have further members that aren't given here. A pair of members is compared in the methods that have both. The methods disagree on it if two put it in opposite orders, each by more than any stated margin, and it's otherwise too close to tell if one is within that margin. Signs are counted likewise. A percentage is null where the mean size is within the margin. Agreement between methods doesn't show that they're right.", "quantities": [{"quantity": "the ballistic conductance per area along [11-20], in 1/(fΩ m²)", "methods_and_checks": ["Plane-wave DFT in VASP, for perfect, free-standing cuts through the crystal, relaxed in r²SCAN, and scaled to each other method's lattice. The cover has one atom in every 2 repeats of the bare film, or 6.7 per nm². It's perfectly ordered, so it changes the bands but scatters nothing. Its atoms lie 2.9 Å apart, in rows that are 5.1 Å apart and run at 60° to [11-20] and 30° to [1-100]. PBEsol+SOC has spin–orbit coupling. Sizes are nominal. The ballistic conductance counts the open channels at 300 K, and isn't a resistivity. It hasn't been checked against measurements."], "members": [{"member": "0.72 nm, of Ta6HN4", "note": "It has moments in r²SCAN, unlike the bulk in these runs. r²SCAN tends to overestimate a metal's moments, so they may be too large or spurious. The methods differ by over half on the largest moment, which is part of their spread. In r²SCAN two starts ended in different states of the spins. ", "r²SCAN": 0.436, "PBEsol": 0.503, "RPBE": 0.492, "PBEsol+SOC": 0.474}, {"member": "1.30 nm, of Ta10HN8", "note": "It has moments in r²SCAN, unlike the bulk in these runs. r²SCAN tends to overestimate a metal's moments, so they may be too large or spurious. Only r²SCAN's values are of a state with spin, as the other methods' final runs have none, which is part of their spread. In r²SCAN its moments gain under 5 meV, and weren't checked on denser k-points, so the state with no spin may be as low. In r²SCAN two starts ended in different states of the spins. Of the bare film. The methods differ by over half on the largest moment, which is part of their spread.", "r²SCAN": 0.253, "PBEsol": 0.321, "RPBE": 0.294, "PBEsol+SOC": 0.3}], "agreement": {"margin": 0.001, "all methods": {"on_each_member's_sign": {"agree": 2, "disagree": 0}, "on_each_pair's_order": {"agree": 1, "disagree": 0}}, "PBEsol against r²SCAN": {"on_each_member's_sign": {"agree": 2, "disagree": 0}, "on_each_pair's_order": {"agree": 1, "disagree": 0}, "mean_difference": 0.0675, "mean_absolute_difference_as_percent_of_the_mean_size": 19.6, "mean_absolute_difference_in_changes_between_members_as_percent_of_their_mean_size": 0.5}, "RPBE against r²SCAN": {"on_each_member's_sign": {"agree": 2, "disagree": 0}, "on_each_pair's_order": {"agree": 1, "disagree": 0}, "mean_difference": 0.0485, "mean_absolute_difference_as_percent_of_the_mean_size": 14.1, "mean_absolute_difference_in_changes_between_members_as_percent_of_their_mean_size": 8.2}, "PBEsol+SOC against r²SCAN": {"on_each_member's_sign": {"agree": 2, "disagree": 0}, "on_each_pair's_order": {"agree": 1, "disagree": 0}, "mean_difference": 0.0425, "mean_absolute_difference_as_percent_of_the_mean_size": 12.3, "mean_absolute_difference_in_changes_between_members_as_percent_of_their_mean_size": 4.9}}}, {"quantity": "the ballistic conductance per area along [1-100], in 1/(fΩ m²)", "methods_and_checks": ["Plane-wave DFT in VASP, for perfect, free-standing cuts through the crystal, relaxed in r²SCAN, and scaled to each other method's lattice. The cover has one atom in every 2 repeats of the bare film, or 6.7 per nm². It's perfectly ordered, so it changes the bands but scatters nothing. Its atoms lie 2.9 Å apart, in rows that are 5.1 Å apart and run at 60° to [11-20] and 30° to [1-100]. PBEsol+SOC has spin–orbit coupling. Sizes are nominal. The ballistic conductance counts the open channels at 300 K, and isn't a resistivity. It hasn't been checked against measurements."], "members": [{"member": "0.72 nm, of Ta6HN4", "note": "It has moments in r²SCAN, unlike the bulk in these runs. r²SCAN tends to overestimate a metal's moments, so they may be too large or spurious. The methods differ by over half on the largest moment, which is part of their spread. In r²SCAN two starts ended in different states of the spins. ", "r²SCAN": 0.435, "PBEsol": 0.513, "RPBE": 0.501, "PBEsol+SOC": 0.479}, {"member": "1.30 nm, of Ta10HN8", "note": "It has moments in r²SCAN, unlike the bulk in these runs. r²SCAN tends to overestimate a metal's moments, so they may be too large or spurious. Only r²SCAN's values are of a state with spin, as the other methods' final runs have none, which is part of their spread. In r²SCAN its moments gain under 5 meV, and weren't checked on denser k-points, so the state with no spin may be as low. In r²SCAN two starts ended in different states of the spins. Of the bare film. The methods differ by over half on the largest moment, which is part of their spread.", "r²SCAN": 0.253, "PBEsol": 0.329, "RPBE": 0.299, "PBEsol+SOC": 0.305}], "agreement": {"margin": 0.001, "all methods": {"on_each_member's_sign": {"agree": 2, "disagree": 0}, "on_each_pair's_order": {"agree": 1, "disagree": 0}}, "PBEsol against r²SCAN": {"on_each_member's_sign": {"agree": 2, "disagree": 0}, "on_each_pair's_order": {"agree": 1, "disagree": 0}, "mean_difference": 0.077, "mean_absolute_difference_as_percent_of_the_mean_size": 22.4, "mean_absolute_difference_in_changes_between_members_as_percent_of_their_mean_size": 1.1}, "RPBE against r²SCAN": {"on_each_member's_sign": {"agree": 2, "disagree": 0}, "on_each_pair's_order": {"agree": 1, "disagree": 0}, "mean_difference": 0.056, "mean_absolute_difference_as_percent_of_the_mean_size": 16.3, "mean_absolute_difference_in_changes_between_members_as_percent_of_their_mean_size": 11.0}, "PBEsol+SOC against r²SCAN": {"on_each_member's_sign": {"agree": 2, "disagree": 0}, "on_each_pair's_order": {"agree": 1, "disagree": 0}, "mean_difference": 0.048, "mean_absolute_difference_as_percent_of_the_mean_size": 14.0, "mean_absolute_difference_in_changes_between_members_as_percent_of_their_mean_size": 4.4}}}, {"quantity": "the adsorption energy over half a molecule, in eV", "methods_and_checks": ["Plane-wave DFT in VASP, for perfect, free-standing cuts through the crystal, relaxed in r²SCAN, and scaled to each other method's lattice. The cover has one atom in every 2 repeats of the bare film, or 6.7 per nm². It's perfectly ordered, so it changes the bands but scatters nothing. Its atoms lie 2.9 Å apart, in rows that are 5.1 Å apart and run at 60° to [11-20] and 30° to [1-100]. PBEsol+SOC has spin–orbit coupling. Sizes are nominal. The ballistic conductance counts the open channels at 300 K, and isn't a resistivity. It hasn't been checked against measurements."], "members": [{"member": "0.72 nm, of Ta6HN4", "note": "It has moments in r²SCAN, unlike the bulk in these runs. r²SCAN tends to overestimate a metal's moments, so they may be too large or spurious. The methods differ by over half on the largest moment, which is part of their spread. In r²SCAN two starts ended in different states of the spins. ", "r²SCAN": -1.43, "PBEsol": -1.46, "RPBE": -1.19}, {"member": "1.30 nm, of Ta10HN8", "note": "It has moments in r²SCAN, unlike the bulk in these runs. r²SCAN tends to overestimate a metal's moments, so they may be too large or spurious. Only r²SCAN's values are of a state with spin, as the other methods' final runs have none, which is part of their spread. In r²SCAN its moments gain under 5 meV, and weren't checked on denser k-points, so the state with no spin may be as low. In r²SCAN two starts ended in different states of the spins. Of the bare film. The methods differ by over half on the largest moment, which is part of their spread.", "r²SCAN": -1.42, "PBEsol": -1.45, "RPBE": -1.18}], "agreement": {"margin": 0.03, "all methods": {"on_each_member's_sign": {"agree": 2, "disagree": 0}, "on_each_pair's_order": {"agree": 0, "disagree": 0, "too_close_to_tell": 1}}, "PBEsol against r²SCAN": {"on_each_member's_sign": {"agree": 2, "disagree": 0}, "on_each_pair's_order": {"agree": 0, "disagree": 0, "too_close_to_tell": 1}, "mean_difference": -0.03, "mean_absolute_difference_as_percent_of_the_mean_size": 2.1, "mean_absolute_difference_in_changes_between_members_as_percent_of_their_mean_size": null}, "RPBE against r²SCAN": {"on_each_member's_sign": {"agree": 2, "disagree": 0}, "on_each_pair's_order": {"agree": 0, "disagree": 0, "too_close_to_tell": 1}, "mean_difference": 0.24, "mean_absolute_difference_as_percent_of_the_mean_size": 16.8, "mean_absolute_difference_in_changes_between_members_as_percent_of_their_mean_size": null}}}]}